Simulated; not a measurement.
{"formula": "Zr8C5N3", "space_group": "R-3m", "property": "phonon spectrum", "method": {"name": "harmonic phonons by finite displacements in r²SCAN", "program": "The DFT code for the forces and phonopy 4.13 for the interpolation, with our own scripts for the force constants and sums", "known_error": "In our tests on crystals that r²SCAN makes metals without moments, the entropy at 298 K was typically 2% from the measured one and at worst 13% too low (13 crystals), the highest optical frequency at Γ, without any longitudinal shift, typically 4% and at worst 14% (14), and the zone's boundary wasn't tested."}, "notes": ["The force constants are from frozen waves at 4 distinct wavevectors, on a superlattice that is at least 13 Å across.", "The electrons are smeared by 0.15 eV, which weakens any anomaly that comes from the Fermi surface.", "The sums over the modes are given whether or not the crystal survives to each temperature, and leave out anharmonicity, thermal expansion and the electrons' part.", "The k-points can move a metal's low modes far: in our tests a denser mesh raised one by half in one metal, and made a large imaginary one real in another.", "An instability that the Fermi surface causes between the calculated wavevectors could be missed, as could a weak one to a uniform strain.", "The Debye temperature is that of a Debye spectrum with the same mean frequency, and can lie far from the usual one, which rests on the sound waves.", "The dispersion's lines are in the reciprocal axes of the conventional cell, and run from Γ up to the wave that doubles the primitive cell. A point with * is interpolated, which is least sure for the lowest branches, and can make a real mode imaginary.", "Wavevectors q are in the reciprocal axes of the conventional cell."], "values": {"has_imaginary_modes": false, "highest_frequency_cm-1": 658, "optical_frequencies_at_gamma_cm-1": [161, 163, 163, 165, 165, 169, 183, 183, 211, 211, 212, 213, 213, 213, 252, 252, 254, 321, 321, 321, 323, 428, 428, 447, 448, 450, 450, 455, 455, 455, 506, 506, 510, 538, 538, 543, 544, 544, 545, 552, 552, 638, 658, 658, 658], "frequencies_at_zone_boundary_cm-1": {"q = (0, 0, 3/2)": [118, 118, 138, 138, 186, 188, 191, 191, 191, 191, 191, 199, 203, 204, 204, 204, 204, 218, 267, 267, 267, 267, 271, 273, 420, 420, 449, 449, 449, 455, 458, 458, 476, 506, 506, 526, 526, 534, 536, 544, 544, 549, 554, 554, 563, 606, 606, 608], "q = (1/2, 0, 1/2)": [123, 124, 130, 131, 186, 188, 189, 191, 191, 193, 195, 196, 203, 203, 204, 205, 208, 212, 266, 267, 268, 269, 272, 272, 422, 437, 441, 443, 447, 453, 455, 455, 460, 508, 514, 514, 528, 540, 543, 545, 547, 554, 558, 570, 581, 584, 589, 605], "q = (0, 1/2, 1)": [142, 148, 150, 152, 154, 156, 156, 174, 183, 184, 200, 201, 204, 205, 229, 229, 231, 234, 237, 237, 264, 265, 267, 277, 418, 418, 426, 439, 441, 442, 446, 455, 456, 506, 508, 511, 527, 530, 536, 540, 540, 550, 570, 579, 587, 596, 611, 612]}, "dispersion_cm-1": {"(ζ, 0, 0)": {"ζ = 0": [0, 0, 0, 161, 163, 163, 165, 165, 169, 183, 183, 211, 211, 212, 213, 213, 213, 252, 252, 254, 321, 321, 321, 323, 428, 428, 447, 448, 450, 450, 455, 455, 455, 506, 506, 510, 538, 538, 543, 544, 544, 545, 552, 552, 638, 658, 658, 658], "ζ = 3/4*": [100, 109, 146, 154, 164, 170, 176, 180, 190, 193, 194, 200, 201, 203, 203, 208, 240, 246, 249, 256, 259, 262, 283, 287, 419, 424, 441, 446, 447, 449, 456, 458, 461, 504, 510, 528, 528, 529, 535, 540, 542, 554, 558, 566, 587, 595, 608, 617], "ζ = 3/2": [142, 148, 150, 152, 154, 156, 156, 174, 183, 184, 200, 201, 204, 205, 229, 229, 231, 234, 237, 237, 264, 265, 267, 277, 418, 418, 426, 439, 441, 442, 446, 455, 456, 506, 508, 511, 527, 530, 536, 540, 540, 550, 570, 579, 587, 596, 611, 612]}, "(ζ, ζ, 0)": {"ζ = 0": [0, 0, 0, 161, 163, 163, 165, 165, 169, 183, 183, 211, 211, 212, 213, 213, 213, 252, 252, 254, 321, 321, 321, 323, 428, 428, 447, 448, 450, 450, 455, 455, 455, 506, 506, 510, 538, 538, 543, 544, 544, 545, 552, 552, 638, 658, 658, 658], "ζ = 1/3*": [126, 136, 145, 150, 158, 163, 175, 177, 192, 196, 199, 200, 201, 213, 215, 223, 228, 233, 237, 256, 256, 264, 266, 268, 418, 429, 433, 441, 442, 448, 448, 453, 458, 506, 511, 516, 528, 536, 539, 545, 557, 557, 560, 570, 577, 589, 595, 597], "ζ = 1/2": [142, 148, 150, 152, 154, 156, 156, 174, 183, 184, 200, 201, 204, 205, 229, 229, 231, 234, 237, 237, 264, 265, 267, 277, 418, 418, 426, 439, 441, 442, 446, 455, 456, 506, 508, 511, 527, 530, 536, 540, 540, 550, 570, 579, 587, 596, 611, 612]}, "(0, 0, ζ)": {"ζ = 0": [0, 0, 0, 161, 163, 163, 165, 165, 169, 183, 183, 211, 211, 212, 213, 213, 213, 252, 252, 254, 321, 321, 321, 323, 428, 428, 447, 448, 450, 450, 455, 455, 455, 506, 506, 510, 538, 538, 543, 544, 544, 545, 552, 552, 638, 658, 658, 658], "ζ = 3/4*": [73, 73, 110, 157, 157, 169, 172, 172, 177, 187, 187, 205, 207, 207, 212, 215, 215, 250, 250, 253, 288, 303, 303, 306, 425, 425, 448, 450, 450, 452, 456, 456, 460, 510, 510, 519, 531, 531, 539, 539, 539, 546, 552, 552, 614, 631, 636, 636], "ζ = 3/2": [118, 118, 138, 138, 186, 188, 191, 191, 191, 191, 191, 199, 203, 204, 204, 204, 204, 218, 267, 267, 267, 267, 271, 273, 420, 420, 449, 449, 449, 455, 458, 458, 476, 506, 506, 526, 526, 534, 536, 544, 544, 549, 554, 554, 563, 606, 606, 608]}}, "density_of_states": {"bin_width_cm-1": 40, "percent_of_modes": [0, 1, 2, 7, 15, 12, 10, 3, 0, 0, 5, 13, 5, 15, 7, 4, 0]}, "mean_frequency_cm-1": 358, "mean_frequency_by_element_cm-1": {"Zr": 207, "C": 545, "N": 448}, "debye_temperature_of_the_mean_frequency_K": 686, "widest_gap_cm-1": 93, "branch_groups": [{"branches": 24, "range_cm-1": [0, 323], "kinetic_energy_percent": {"Zr": 99}}, {"branches": 9, "range_cm-1": [416, 476], "kinetic_energy_percent": {"N": 91}}, {"branches": 15, "range_cm-1": [504, 658], "kinetic_energy_percent": {"C": 95}}], "zero_point_energy_meV_per_atom": 66.5, "vibrational_free_energy_meV_per_atom": {"50 K": 66, "100 K": 66, "200 K": 58, "298 K": 44, "600 K": -38, "1000 K": -201}, "vibrational_entropy_J_per_K_mol_atoms": {"50 K": 0.5, "100 K": 3.4, "200 K": 10.9, "298 K": 17.7, "600 K": 32.8, "1000 K": 45.0}, "isochoric_heat_capacity_J_per_K_mol_atoms": {"50 K": 1.8, "100 K": 7.0, "200 K": 14.9, "298 K": 19.2, "600 K": 23.2, "1000 K": 24.3}, "isochoric_specific_heat_at_298_K_J_per_g_K": 0.368, "mean_on_site_force_constant_N_per_m": {"Zr": 248, "C": 213, "N": 167}, "rms_displacement_along_one_axis_at_298_K_Å": {"Zr": 0.052, "C": 0.06, "N": 0.063}, "rms_displacement_along_one_axis_at_0_K_Å": {"Zr": 0.031, "C": 0.052, "N": 0.053}, "rms_displacement_by_axis_at_298_K_Å": {"Zr": {"c": 0.051, "perpendicular to c": 0.052}, "C": {"c": 0.06, "perpendicular to c": 0.06}, "N": {"c": 0.062, "perpendicular to c": 0.063}}}, "structure": {"cell": {"a": 6.599, "c": 16.167}, "sites": [["Zr", "6c", 0, 0, 0.2489], ["Zr", "18h", 0.1663, 0.8337, 0.0837], ["C", "3a", 0, 0, 0], ["C", "3b", 0, 0, 0.5], ["C", "9d", 0.5, 0, 0.5], ["N", "9e", 0.5, 0, 0]], "relaxed_in": "r²SCAN", "starting_structure": "a guess, made by putting other elements into another crystal's structure, and relaxing or resizing it with learned potentials"}, "ground_state": {"method": "r²SCAN", "program": "dft", "energy_above_hull_meV_per_atom": 6, "magnetic_order": "none"}, "notes_on_the_results": {"notes": ["The zone's boundary is listed only where a wave doubles the cell. The softest mode there has 96% of its kinetic energy on Zr, and moves the atoms mostly perpendicular to c. Zr moves furthest."]}, "run_times": {"this_property": ["r²SCAN single point, 54 runs: from 7 s (16 atoms, 8×8×8 k-mesh) to 3.2 min (32 atoms, 256 k-points) on 16 vCPUs, summing to 65 min.", "phonopy, phonon spectrum and thermal properties from given force constants (16 atoms): 4 s on 4 vCPUs (AMD EPYC).", "phonopy, phonon density of states from given force constants (16 atoms): 4 s on 4 vCPUs (AMD EPYC).", "phonopy, phonon dispersion from given force constants (16 atoms): 3 s on 4 vCPUs (AMD EPYC).", "Together these used 17 vCPU-hours."]}}